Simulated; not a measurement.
{"formula": "La2(SO4)3", "space_group": "C2/c", "property": "dielectric response", "method": {"name": "r²SCAN perturbation theory, at 0 K", "program": "dft", "known_error": "In our tests against measurements, in r²SCAN, electronic permittivities of main-group and closed-shell compounds were typically 4% too high (65 crystals), and static ones under 20 were 4% off (85, mostly measured at room temperature)."}, "notes": ["The indices and the reflectance, at normal incidence, hold well below the gap and above the vibrations, and the polarisability is by Clausius and Mossotti's relation. A single permittivity is a mean over directions, and the single index and the reflectance follow from the mean electronic permittivity. The principal indices are listed lowest first, and the birefringence is their spread.", "Tensors have x along a and y in the plane of a and b, and a Born tensor is that of the atom at its site's listed position, with a row for each direction of the field. An element's sites are numbered in the structure's order.", "The listed frequencies are harmonic, at Γ and transverse, with each degenerate set given once. Stability away from Γ wasn't calculated.", "The remaining notes are on the crystal's structure and ground state.", "The gap in r²SCAN is typically 20 to 30% too narrow, by our tests."], "caution": "The crystal's structure or ground state is in some doubt; see the notes after the results.", "structure": {"cell": {"a": 21.869, "b": 6.804, "c": 7.08, "beta": 107.32}, "sites": [["La", "8f", 0.1316, 0.1497, 0.1309], ["S", "4e", 0, 0.1637, 0.25], ["S", "8f", 0.1837, 0.3131, 0.6792], ["O", "8f", 0.0218, 0.2818, 0.1092], ["O", "8f", 0.0554, 0.0353, 0.3526], ["O", "8f", 0.1482, 0.4978, 0.6266], ["O", "8f", 0.1532, 0.1897, 0.8024], ["O", "8f", 0.1776, 0.193, 0.4997], ["O", "8f", 0.2494, 0.1505, 0.2117]], "relaxed_in": "r²SCAN", "starting_structure": "a guess, made by putting other elements into another crystal's structure, and relaxing or resizing it with learned potentials"}, "values": {"static_permittivity": 8.63, "electronic_permittivity": 2.74, "ionic_permittivity": 5.89, "refractive_index": 1.66, "principal_refractive_indices": [1.633, 1.652, 1.684], "birefringence": 0.051, "reflectance_below_the_gap": 0.061, "electronic_polarisability_Å3_per_formula_unit": 22.1, "static_permittivity_tensor": [[9.45, 0, -0.51], [0, 8.4, 0], [-0.51, 0, 8.04]], "electronic_permittivity_tensor": [[2.83, 0, -0.01], [0, 2.73, 0], [-0.01, 0, 2.67]], "born_charges_e": [{"site": "La", "mean": 4.39, "tensor": [[4.64, 0.24, -0.1], [0.44, 4.26, 0.26], [0.01, 0.32, 4.27]]}, {"site": "S1", "mean": 3.64, "tensor": [[5.01, 0, -0.24], [0, 2.71, 0], [0.63, 0, 3.21]]}, {"site": "S2", "mean": 4.01, "tensor": [[3.78, 0.35, 0.37], [0, 4.55, -0.17], [-0.28, 0.12, 3.72]]}, {"site": "O1", "mean": -1.46, "tensor": [[-2.23, -0.24, 0.55], [-0.21, -0.99, 0.31], [0.3, 0.3, -1.16]]}, {"site": "O2", "mean": -1.77, "tensor": [[-2.33, 0.75, -0.54], [0.48, -1.26, 0.62], [-0.68, 0.78, -1.73]]}, {"site": "O3", "mean": -1.74, "tensor": [[-1.13, 0.63, -0.14], [0.8, -3.16, 0.33], [-0.07, 0.21, -0.94]]}, {"site": "O4", "mean": -1.86, "tensor": [[-1.58, -0.68, 0.71], [-0.68, -2.0, 0.38], [0.83, 0.35, -2.0]]}, {"site": "O5", "mean": -1.76, "tensor": [[-1.01, -0.13, 0.09], [-0.06, -1.71, -0.65], [0.17, -0.67, -2.56]]}, {"site": "O6", "mean": -1.63, "tensor": [[-2.64, -0.26, -0.81], [-0.29, -1.05, -0.12], [-0.6, -0.12, -1.2]]}], "infrared_active_frequencies_cm-1": [45, 80, 87, 105, 107, 107, 115, 126, 133, 142, 160, 166, 166, 172, 184, 188, 195, 216, 218, 232, 243, 396, 410, 414, 457, 458, 501, 573, 588, 596, 603, 605, 607, 635, 643, 653, 995, 999, 1009, 1042, 1058, 1058, 1115, 1137, 1143, 1175, 1181, 1277], "permittivity_that_each_adds": [0.05, 0.0, 0.05, 0.0, 0.0, 0.06, 0.01, 0.31, 0.67, 0.0, 0.68, 0.09, 1.34, 0.6, 0.37, 0.35, 0.0, 0.22, 0.1, 0.05, 0.19, 0.0, 0.0, 0.0, 0.0, 0.01, 0.0, 0.01, 0.02, 0.0, 0.0, 0.02, 0.0, 0.03, 0.0, 0.03, 0.02, 0.08, 0.01, 0.07, 0.01, 0.12, 0.08, 0.01, 0.07, 0.0, 0.09, 0.02], "other_optical_frequencies_cm-1": [40, 63, 67, 84, 86, 100, 100, 106, 116, 124, 125, 130, 142, 147, 153, 168, 171, 183, 190, 198, 212, 213, 223, 225, 386, 418, 428, 455, 472, 503, 590, 592, 601, 604, 611, 613, 636, 637, 651, 997, 1001, 1011, 1039, 1045, 1075, 1098, 1133, 1133, 1179, 1184, 1215], "highest_polar_longitudinal_frequency_cm-1": 1309}, "ground_state": {"method": "r²SCAN", "program": "dft", "energy_above_hull_meV_per_atom": 0, "magnetic_order": "none"}, "notes_on_the_results": {"notes": ["Of the 5.89 that the ions add to the mean permittivity, 1.34 comes from the vibration at 166 cm⁻¹ (kinetic energy 54% O and 37% La), 0.68 from that at 160 cm⁻¹ (69% O and 22% La) and 0.67 from that at 133 cm⁻¹ (71% O and 21% La). The lowest vibration that adds 0.1 or more is at 126 cm⁻¹ (64% O and 32% La), and adds 0.31. The polar vibrations' mean frequency, weighted by what each adds and taken over inverse squares, is 170 cm⁻¹. That leaves out those under 87 cm⁻¹, which together add only 0.05.", "The lowest optical vibration's kinetic energy is 57% La and 35% O, and the highest one's 57% O and 43% S.", "The structure's symmetry forbids piezoelectricity.", "The remaining notes are on the crystal's structure and ground state.", "Learned potentials relaxed some other structures of this formula and put them higher, and DFT didn't calculate them, so one may still be lower."]}, "run_times": {"this_property": ["r²SCAN DFPT Γ-point phonons, permittivity and Born charges with their ground state (34 atoms, 20 k-points, further k-points of its own for the field's response): 1.8 min on 16 vCPUs (Intel Xeon)."]}}